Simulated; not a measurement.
{"material": "R-3m CuGaO₂(01-12) on C2/m Ga₂O₃(100)", "family": "junctions of semiconductors and insulators", "design": {"substrate": "Ga2O3", "film": "CuGaO2", "fit": 1}, "method": "One abrupt interface between two stoichiometric slabs in vacuum, at 0 K, with the film strained to the substrate. Indices are on the axes of each space group's standard setting. Each crystal was relaxed beforehand in r²SCAN+rVV10 in VASP. The learned potential PET-MAD ranked its faces and endings, and with D3 chose the arrangement, and but for magnetic metals and some other magnets set the film's thinning and inner displacements and each slab's far face, which DFT holds as they are. r²SCAN+rVV10 in our DFT code (PAW, 480 eV, dipole correction) relaxed up to 6 Å on each side of the interface, and the same atoms of each slab alone, for up to three pairs of endings. The values are those of the pair with the highest work of separation less the cost of its two cuts, which is the potential's less what the bare slabs gain in DFT. Band edges are those of the unstrained bulk crystals in HSE06, plus any spin–orbit shift from r²SCAN in VASP, lined up by the atoms' potentials in each slab's middle, and followed to the interface along any field there.", "check_against_measurements": {"summary": "The valence offsets were compared with published measurements on 103 pairs, whatever face was measured, and the conduction offsets on 40, many of them derived from measured gaps. They were 0.91 and 0.93 eV off (root mean square). Half of the valence offsets were within 0.38 eV, but 19 missed by over 1 eV, and the worst by 3.9 eV. Sorted afterwards, those with a face that is said to be made neutral by a partly filled plane, or with a warning of a field, did no better than predicting no change, and those with a gap of over 6 eV were about 1.2 eV off. The work and the dipole are unchecked. About a fifth of the library was added after this comparison: most of its magnets, ordered alloys and semimetals, every crystal of over 24 atoms, and those with Pr, Nd or a noble gas.", "properties": {"valence offset": {"bar": "missed, with a mean error in a change of 0.92 eV, against a bar of 0.35 and 1.76 for predicting no change", "least_change_taken_as_resolved": "0.95 eV"}, "conduction offset": {"bar": "missed, with a mean error in a change of 0.70 eV, against a bar of 0.35 and 1.42 for predicting no change", "least_change_taken_as_resolved": "0.95 eV"}}}, "known_limit": "Our DFT code often warns that a k-mesh, which is shifted off Γ, lacks the crystal's symmetry. For 107 bulk crystals with that warning, the HSE06 gaps were within 0.1 eV of VASP's. Its effect on the slabs is untested.", "warnings": ["Nothing tests how far the two crystals would react in time, or whether this interface could be grown. Other faces, endings or oxygen contents can give very different values."], "substrate": {"formula": "Ga2O3", "space_group": "C2/m", "lattice_lengths_A": [12.235, 3.04, 5.807], "face": "(100)", "cells_in_the_ending": 1, "outer_planes_before_relaxing": "GaO₂, Ga at 1.0 Å, O₂ at 2.1 Å", "on_the_relaxed_bare_face": "each element's outermost atom lies at a depth of 0.0 Å for O and 0.3 Å for Ga", "hse06_gap_eV": 4.17, "r2scan_rvv10_gap_without_spin_orbit_coupling_eV": 2.97, "spin_orbit_coupling_included": true, "bare_ionisation_energy_eV": 8.14, "bare_electron_affinity_eV": 3.97}, "film": {"formula": "CuGaO2", "space_group": "R-3m", "lattice_lengths_A": [2.96, 2.96, 17.18], "face": "(01-12)", "cells_in_the_ending": 1, "outer_planes_before_relaxing": "O, CuGa at 0.5 Å, O at 1.1 Å, O at 2.5 Å", "on_the_relaxed_bare_face": "each element's outermost atom lies at a depth of 0.0 Å for O, 0.6 Å for Cu and 0.6 Å for Ga", "note": "The lattice lengths are the unstrained crystal's, and the bare levels the strained film's.", "hse06_gap_eV": 2.44, "r2scan_rvv10_gap_without_spin_orbit_coupling_eV": 1.27, "spin_orbit_coupling_included": true, "bare_ionisation_energy_eV": 6.02, "bare_electron_affinity_eV": 3.58}, "fit": "1 cell of CuGaO₂(01-12) on 1 of Ga₂O₃(100), with [2-1-10] along [010], in 17.7 Å² and 76 atoms; the film is strained by +2.7% and −2.8% in the plane and +0.6% along its normal", "values": {"valence_offset_eV": 2.49, "conduction_offset_eV": 0.76, "work_of_separation_J_per_m2": 1.69, "shortest_distance_across_A": 1.94, "interface_dipole_eV": 0.37, "alignment": "staggered (type II), with the lower conduction edge in Ga₂O₃ and the higher valence edge in CuGaO₂"}, "standard_errors": {}, "definitions": {"valence_offset_eV": "The film's valence edge less the substrate's.", "conduction_offset_eV": "The film's conduction edge less the substrate's.", "work_of_separation_J_per_m2": "The energy to part the interface into two relaxed slabs, with the film still strained.", "shortest_distance_across_A": "The shortest distance between an atom of the substrate and one of the film.", "interface_dipole_eV": "How far joining raises the film's levels against the substrate's, from where a common vacuum level puts them."}, "search": ["the learned potential PET-MAD, with D3's dispersion, relaxed 32 placings, and has a work of separation of 1.72 J/m² for this one", "Ga₂O₃ ends, before relaxing and in one cell of its face, in GaO₂, Ga at 1.0 Å, O₂ at 2.1 Å", "CuGaO₂ ends, before relaxing and in one cell of its face, in O, CuGa at 0.5 Å, O at 1.1 Å, O at 2.5 Å"], "other_endings": [], "bonding": "shortest distance across 1.94 Å (O–Ga, the film's atom first); contacts within 1.17 times their covalent radii and 0.7 Å of both atoms' shortest: O–Ga 5.7 per nm² at 1.94 Å, Ga–O 5.7 per nm² at 2.07 Å", "structure": {"cell_A": [[3.04, 0.0, 0.0], [0.0, 5.807, 0.0], [0.0, 0.0, 57.6]], "symbols": "O O Ga Ga O O Ga Ga O O O O Ga Ga O O Ga Ga O O O O Ga Ga O O Ga Ga O O O O Ga Ga O O Ga Ga O O O Cu Ga O O Cu Ga O O Cu Ga O O Cu Ga O O Cu Ga O O Cu Ga O O Cu Ga O O Cu Ga O O Cu Ga O", "substrate_atoms": 40, "positions_from_the_learned_potential_A": [[1.52, 1.22, 6.61], [1.52, 4.52, 6.63], [3.04, 5.78, 6.89], [1.52, 2.87, 7.49], [3.04, 2.85, 8.55], [3.04, 5.8, 8.78], [1.52, 5.77, 9.8], [3.04, 2.96, 10.5], [1.52, 4.15, 10.64], [1.52, 1.57, 10.71], [0.0, 2.75, 12.53], [3.04, 0.14, 12.61], [1.52, 1.35, 12.69], [0.0, 4.34, 13.5], [1.52, 4.3, 14.54], [1.52, 1.48, 14.62], [0.0, 1.44, 15.66], [1.52, 4.43, 16.47], [0.0, 5.64, 16.55], [0.0, 3.03, 16.64], [1.52, 4.21, 18.47], [1.52, 1.6, 18.55], [0.0, 2.81, 18.63], [1.52, 5.8, 19.44], [0.0, 5.76, 20.48], [0.0, 2.94, 20.56], [1.52, 2.9, 21.6], [3.04, 0.08, 22.41], [1.52, 1.29, 22.49], [1.52, 4.49, 22.58], [0.0, 5.67, 24.41], [0.0, 3.06, 24.52], [1.52, 4.27, 24.56], [0.0, 1.45, 25.36], [1.52, 1.39, 26.42], [1.52, 4.43, 26.5], [0.0, 4.39, 27.51], [1.52, 1.57, 28.31], [3.04, 2.78, 28.38], [3.04, 0.09, 28.62], [1.52, 5.3, 50.99], [1.52, 3.56, 50.36], [0.0, 0.44, 50.35], [1.52, 1.77, 49.91], [0.0, 0.14, 48.44], [0.0, 4.21, 47.9], [1.52, 1.33, 47.96], [0.0, 2.46, 47.38], [1.52, 0.79, 46.04], [1.52, 4.86, 45.48], [0.0, 1.95, 45.48], [1.52, 3.12, 44.93], [0.0, 1.5, 43.56], [0.0, 5.57, 43.01], [1.52, 2.67, 43.01], [0.0, 3.83, 42.46], [1.52, 2.21, 41.09], [1.52, 0.48, 40.54], [0.0, 3.38, 40.54], [1.52, 4.54, 39.99], [0.0, 2.93, 38.62], [0.0, 1.19, 38.07], [1.52, 4.09, 38.07], [0.0, 5.26, 37.51], [1.52, 3.64, 36.15], [1.52, 1.9, 35.59], [0.0, 4.8, 35.59], [1.52, 0.16, 35.05], [0.0, 4.29, 33.71], [0.0, 2.55, 33.13], [1.52, 5.47, 33.12], [0.0, 0.79, 32.59], [1.52, 4.93, 31.21], [1.52, 3.14, 30.93], [3.04, 0.28, 30.62], [1.52, 1.45, 30.26]], "relaxed_positions_A": [[1.52, 1.22, 6.61], [1.52, 4.52, 6.63], [3.04, 5.78, 6.89], [1.52, 2.87, 7.49], [3.04, 2.85, 8.55], [3.04, 5.8, 8.78], [1.52, 5.77, 9.8], [3.04, 2.96, 10.5], [1.52, 4.15, 10.64], [1.52, 1.57, 10.71], [0.0, 2.75, 12.53], [3.04, 0.14, 12.61], [1.52, 1.35, 12.69], [0.0, 4.34, 13.5], [1.52, 4.3, 14.54], [1.52, 1.48, 14.62], [0.0, 1.44, 15.66], [1.52, 4.43, 16.47], [0.0, 5.64, 16.55], [0.0, 3.03, 16.64], [1.52, 4.21, 18.47], [1.52, 1.6, 18.55], [0.0, 2.81, 18.63], [1.52, 5.8, 19.44], [0.0, 5.76, 20.48], [0.0, 2.94, 20.56], [1.52, 2.9, 21.6], [3.04, 0.08, 22.41], [1.52, 1.29, 22.49], [1.52, 4.49, 22.58], [-0.0, 5.67, 24.4], [-0.0, 3.06, 24.51], [1.52, 4.27, 24.57], [-0.0, 1.45, 25.37], [1.52, 1.38, 26.41], [1.52, 4.43, 26.49], [-0.0, 4.39, 27.52], [1.52, 1.55, 28.32], [3.04, 2.75, 28.33], [3.04, 0.09, 28.61], [1.52, 5.31, 51.01], [1.52, 3.57, 50.39], [0.0, 0.45, 50.37], [1.52, 1.78, 49.94], [0.0, 0.15, 48.47], [0.0, 4.22, 47.92], [1.52, 1.34, 47.99], [-0.0, 2.47, 47.4], [1.52, 0.8, 46.06], [1.52, 4.87, 45.51], [0.0, 1.96, 45.51], [1.52, 3.13, 44.96], [0.0, 1.51, 43.59], [0.0, 5.58, 43.03], [1.52, 2.68, 43.03], [-0.0, 3.84, 42.48], [1.52, 2.22, 41.12], [1.52, 0.49, 40.56], [0.0, 3.39, 40.56], [1.52, 4.55, 40.01], [0.0, 2.93, 38.64], [0.0, 1.2, 38.09], [1.52, 4.1, 38.09], [-0.0, 5.27, 37.54], [1.52, 3.65, 36.17], [1.52, 1.91, 35.62], [0.0, 4.81, 35.62], [1.52, 0.17, 35.06], [0.0, 4.29, 33.72], [0.0, 2.55, 33.16], [1.52, 5.47, 33.15], [0.0, 0.8, 32.6], [1.52, 4.94, 31.22], [1.52, 3.15, 30.94], [3.04, 0.29, 30.66], [1.52, 1.46, 30.26]], "largest_force_eV_per_A": 0.058}, "run_times": ["structure search with the learned potential PET-MAD and D3 (76 atoms): 159 s on 16 vCPUs (AMD EPYC).", "r²SCAN+rVV10 potentials and edges of a bulk crystal in our DFT code, 2 runs (4 to 10 atoms): 4 to 6 s each on 16 vCPUs (AMD EPYC).", "HSE06 band edges of a bulk crystal in our DFT code, 2 runs (4 to 10 atoms): 10 to 13 s each on 16 vCPUs (AMD EPYC, Intel Xeon).", "r²SCAN+rVV10 relaxation of a slab in our DFT code, 3 runs (36 to 76 atoms): 33 to 373 s each on 16 vCPUs (AMD EPYC).", "r²SCAN+rVV10 single point of a slab in our DFT code, 3 runs (36 to 76 atoms): 32 to 110 s each on 16 vCPUs (AMD EPYC)."]}